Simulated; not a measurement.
{"formula": "Y12Cu5Al", "space_group": "Immm", "property": "Bader charges", "method": {"name": "r²SCAN, with Bader's analysis of the density", "program": "our DFT code", "known_error": "In our tests on over 100 crystals, our DFT code's and VASP's mean charges of an element differed by 0.01 e in the median, and by about 0.3 e at most, in perchlorates, where our DFT code's match a calculation with all the electrons."}, "notes": ["Sites are numbered by element in the order of the structure's list, and are given only where an element's atoms differ by 0.05 e or more.", "A Bader charge is not an oxidation state: in a salt it's usually smaller, and in an alloy it also counts how the atoms share the space.", "Our own script averages the atoms' charges, and gives any maximum of the density on a bond between two like atoms of a non-metal or metalloid to those atoms.", "Electrons between the atoms, as in an electride, count as an atom's unless the density has a maximum there."], "structure": {"cell": {"a": 9.465, "b": 9.73, "c": 10.048}, "sites": [["Y", "8l", 0, 0.1891, 0.2293], ["Y", "8m", 0.3025, 0, 0.3245], ["Y", "8n", 0.2832, 0.1796, 0], ["Cu", "2a", 0, 0, 0], ["Cu", "4g", 0, 0.3576, 0], ["Cu", "4j", 0.5, 0, 0.121], ["Al", "2c", 0.5, 0.5, 0]], "relaxed_in": "r²SCAN", "starting_structure": "a guess, made by putting other elements into a known structure and scaling its cell"}, "values": {"mean_charges_e": {"Y": 1.06, "Cu": -2.03, "Al": -2.58}, "charges_of_unlike_sites_e": {"Y1": 0.77, "Y2": 1.18, "Y3": 1.23, "Cu1": -2.28, "Cu2": -1.97, "Cu3": -1.97}, "mean_basin_volumes_Å3": {"Y": 22.4, "Cu": 29.6, "Al": 45.5}}, "ground_state": {"method": "r²SCAN", "program": "our DFT code", "energy_above_hull_meV_per_atom": 13, "magnetic_order": "none"}, "run_times": {"this_property": ["Our DFT code, r²SCAN single point with Bader charges (18 atoms, 192 k-points): 29 s on 16 vCPUs (AMD EPYC)."]}}